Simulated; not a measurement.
{"series": "Single impacts of He at 25 eV on Si(100)-(2×1), with one F on each dimer atom, along the normal", "what_changes": "the aim", "about": "These values are gathered from the members' own records, and the series may have further members that aren't given here. A pair of members is compared in the methods that have both. The methods disagree on it if two put it in opposite orders, each by more than any stated margin, and it's otherwise too close to tell if one is within that margin. Signs are counted likewise. A percentage is null where the mean size is within the margin. Agreement between methods doesn't show that they're right.", "quantities": [{"quantity": "the share of its energy that the projectile takes away, in %", "methods_and_checks": ["Each value is from one trajectory of a neutral atom into a slab at rest, by Born–Oppenheimer dynamics in VASP in the functional that is named. It hasn't been checked against measurements. The periodic cells are small, which can change what leaves and the damage. Such cells were tested against much larger ones with Ar, on a learned potential. Where either cell lost an atom off its top, both lost as many in about 70%. The counts of broken bonds differed by 28% of their mean. Bonds are judged by distance."], "members": [{"member": "a point 0.1 Å from the highest Si atom", "note": "In r²SCAN: The He is reflected, and keeps 8.89 eV (35.6% of its energy). Nothing else leaves within 517 fs. No bond is left broken or new. Its own record lists a doubt.", "r²SCAN": 35.6}, {"member": "point 1 of an evenly scattered sequence", "note": "In r²SCAN: The He is reflected, and keeps 13.23 eV (52.9% of its energy). Nothing else leaves within 534 fs. No bond is left broken or new. Its own record lists a doubt.", "r²SCAN": 52.9}]}, {"quantity": "the projectile's greatest depth beneath the host's highest atom, in Å", "methods_and_checks": ["Each value is from one trajectory of a neutral atom into a slab at rest, by Born–Oppenheimer dynamics in VASP in the functional that is named. It hasn't been checked against measurements."], "members": [{"member": "a point 0.1 Å from the highest Si atom", "note": "Its own record lists a doubt.", "r²SCAN": -0.7}, {"member": "point 1 of an evenly scattered sequence", "note": "Its own record lists a doubt.", "r²SCAN": 3.15}]}, {"quantity": "the greatest kinetic energy of any of the slab's atoms, in eV", "methods_and_checks": ["Each value is from one trajectory of a neutral atom into a slab at rest, by Born–Oppenheimer dynamics in VASP in the functional that is named. It hasn't been checked against measurements."], "members": [{"member": "a point 0.1 Å from the highest Si atom", "note": "Its own record lists a doubt.", "r²SCAN": 5.5}, {"member": "point 1 of an evenly scattered sequence", "note": "Its own record lists a doubt.", "r²SCAN": 9.03}]}, {"quantity": "the potential energy at the step with the greatest force on the projectile, in eV", "methods_and_checks": ["Single points in VASP on structures from one r²SCAN trajectory for each member, counted from the slab at rest and the projectile far away. All the methods share those structures, and what an impact leaves is partly chance, so their agreement doesn't make a jump between members a trend. No such energy has been checked against a measurement."], "members": [{"member": "a point 0.1 Å from the highest Si atom", "note": "Its own record lists a doubt.", "r²SCAN": 13.35, "r²SCAN+rVV10": 13.31, "PBEsol": 12.66, "RPBE": 13.29}, {"member": "point 1 of an evenly scattered sequence", "note": "Its own record lists a doubt.", "r²SCAN": 21.73, "r²SCAN+rVV10": 21.69, "PBEsol": 21.5, "RPBE": 22.21}], "agreement": {"margin": 0.2, "all methods": {"on_each_member's_sign": {"agree": 2, "disagree": 0}, "on_each_pair's_order": {"agree": 1, "disagree": 0}}, "r²SCAN+rVV10 against r²SCAN": {"on_each_member's_sign": {"agree": 2, "disagree": 0}, "on_each_pair's_order": {"agree": 1, "disagree": 0}, "mean_difference": -0.04, "mean_absolute_difference_as_percent_of_the_mean_size": 0.2, "mean_absolute_difference_in_changes_between_members_as_percent_of_their_mean_size": 0.0}, "PBEsol against r²SCAN": {"on_each_member's_sign": {"agree": 2, "disagree": 0}, "on_each_pair's_order": {"agree": 1, "disagree": 0}, "mean_difference": -0.46, "mean_absolute_difference_as_percent_of_the_mean_size": 2.6, "mean_absolute_difference_in_changes_between_members_as_percent_of_their_mean_size": 5.5}, "RPBE against r²SCAN": {"on_each_member's_sign": {"agree": 2, "disagree": 0}, "on_each_pair's_order": {"agree": 1, "disagree": 0}, "mean_difference": 0.21, "mean_absolute_difference_as_percent_of_the_mean_size": 1.5, "mean_absolute_difference_in_changes_between_members_as_percent_of_their_mean_size": 6.4}}}]}